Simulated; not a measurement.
{"material": "I4/mmm Ba₂HfS₄(001) on P-4m2 AlInP₂(001) [zincblende (100)]", "family": "junctions of semiconductors and insulators", "design": {"substrate": "AlInP2", "film": "Ba2HfS4", "fit": 1}, "method": "One abrupt interface between two stoichiometric slabs in vacuum, at 0 K, with the film strained to the substrate. Indices are on the axes of each space group's standard setting. Each crystal was relaxed beforehand in r²SCAN+rVV10 in VASP. The learned potential PET-MAD ranked its faces and endings, and with D3 chose the arrangement, and but for magnetic metals and some other magnets set the film's thinning and inner displacements and each slab's far face, which DFT holds as they are. r²SCAN+rVV10 in our DFT code (PAW, 480 eV, dipole correction) relaxed up to 6 Å on each side of the interface, and the same atoms of each slab alone, for up to three pairs of endings. The values are those of the pair with the highest work of separation less the cost of its two cuts, which is the potential's less what the bare slabs gain in DFT. Band edges are those of the unstrained bulk crystals in HSE06, plus any spin–orbit shift from r²SCAN in VASP, lined up by the atoms' potentials in each slab's middle, and followed to the interface along any field there.", "check_against_measurements": {"summary": "The valence offsets were compared with published measurements on 103 pairs, whatever face was measured, and the conduction offsets on 40, many of them derived from measured gaps. They were 0.91 and 0.93 eV off (root mean square). Half of the valence offsets were within 0.38 eV, but 19 missed by over 1 eV, and the worst by 3.9 eV. Sorted afterwards, those with a face that is said to be made neutral by a partly filled plane, or with a warning of a field, did no better than predicting no change, and those with a gap of over 6 eV were about 1.2 eV off. The work and the dipole are unchecked. About a fifth of the library was added after this comparison: most of its magnets, ordered alloys and semimetals, every crystal of over 24 atoms, and those with Pr, Nd or a noble gas.", "properties": {"valence offset": {"bar": "missed, with a mean error in a change of 0.92 eV, against a bar of 0.35 and 1.76 for predicting no change", "least_change_taken_as_resolved": "0.95 eV"}, "conduction offset": {"bar": "missed, with a mean error in a change of 0.70 eV, against a bar of 0.35 and 1.42 for predicting no change", "least_change_taken_as_resolved": "0.95 eV"}}}, "warnings": ["Under this face, AlInP₂'s ordered cell has planes with unlike shares of In and Al, where a random alloy's are alike. So its bare levels and the values belong to this ordering and ending, and needn't be the alloy's.", "AlInP₂ is a small ordered cell, which stands for a crystal whose mixed atoms are usually disordered. Its gap and band edges may differ from a random one's by a few tenths of an eV.", "Nothing tests how far the two crystals would react in time, or whether this interface could be grown. Other faces, endings or oxygen contents can give very different values."], "caution": "Some of these results are doubtful; see the notes after them.", "substrate": {"formula": "AlInP2", "space_group": "P-4m2", "lattice_lengths_A": [4.0, 4.0, 5.688], "face": "(001)", "cells_in_the_ending": 2, "outer_planes_before_relaxing": "In, P₂ at 1.5 Å, Al₂ at 2.8 Å", "on_the_relaxed_bare_face": "each element's outermost atom lies at a depth of 0.0 Å for In, 0.3 Å for P and 1.7 Å for Al", "hse06_gap_eV": 2.19, "r2scan_rvv10_gap_without_spin_orbit_coupling_eV": 1.84, "spin_orbit_coupling_included": true, "bare_ionisation_energy_eV": 5.24, "bare_electron_affinity_eV": 3.06}, "film": {"formula": "Ba2HfS4", "space_group": "I4/mmm", "lattice_lengths_A": [4.922, 4.922, 15.737], "face": "(001)", "cells_in_the_ending": 1, "outer_planes_before_relaxing": "S, Ba at 0.3 Å, HfS₂ at 2.6 Å", "on_the_relaxed_bare_face": "each element's outermost atom lies at a depth of 0.0 Å for S, 0.4 Å for Ba and 2.5 Å for Hf", "note": "The lattice lengths are the unstrained crystal's, and the bare levels the strained film's.", "hse06_gap_eV": 1.62, "r2scan_rvv10_gap_without_spin_orbit_coupling_eV": 1.15, "spin_orbit_coupling_included": true, "bare_ionisation_energy_eV": 5.01, "bare_electron_affinity_eV": 3.38}, "fit": "5 cells of Ba₂HfS₄(001) on 8 of AlInP₂(001), with [120] along [110], in 128.0 Å² and 233 atoms; the film is strained by +2.8% and +2.8% in the plane and −1.3% along its normal", "values": {"valence_offset_eV": -1.32, "conduction_offset_eV": -1.88, "work_of_separation_J_per_m2": 0.62, "shortest_distance_across_A": 2.55, "interface_dipole_eV": -1.55, "alignment": "staggered (type II), with the lower conduction edge in Ba₂HfS₄ and the higher valence edge in AlInP₂"}, "standard_errors": {"valence_offset_eV": 0.2, "conduction_offset_eV": 0.2, "interface_dipole_eV": 0.2}, "definitions": {"valence_offset_eV": "The film's valence edge less the substrate's.", "conduction_offset_eV": "The film's conduction edge less the substrate's.", "work_of_separation_J_per_m2": "The energy to part the interface into two relaxed slabs, with the film still strained.", "shortest_distance_across_A": "The shortest distance between an atom of the substrate and one of the film.", "interface_dipole_eV": "How far joining raises the film's levels against the substrate's, from where a common vacuum level puts them.", "standard_errors": "Rough allowances for tied endings, a field in a slab, charge in r²SCAN's bands or a semimetal's gap on the k-mesh. They aren't statistical, and leave out the method's own error."}, "search": ["the learned potential PET-MAD, with D3's dispersion, relaxed 32 placings, and has a work of separation of 0.67 J/m² for this one", "AlInP₂(001) is made neutral by a partly filled outer plane, and ends, before relaxing and in 2 cells of its face, in In, P₂ at 1.5 Å, Al₂ at 2.8 Å", "Ba₂HfS₄ ends, before relaxing and in one cell of its face, in S, Ba at 0.3 Å, HfS₂ at 2.6 Å", "AlInP₂'s indices are on its ordered cell's axes, and its (001) is the (100) face of its parent zincblende"], "other_endings": [], "bonding": "shortest distance across 2.55 Å (S–In, the film's atom first); contacts within 1.17 times their covalent radii and 0.7 Å of both atoms' shortest: S–In 3.1 per nm² at 2.55–2.66 Å, Ba–P 5.5 per nm² at 3.40–3.64 Å", "structure": {"cell_A": [[7.999, 7.999, 0.0], [-7.999, 7.999, 0.0], [0.0, 0.0, 57.6]], "symbols": "In P P Al Al P P In In P P Al Al P P In In P P Al Al P P In In P P Al Al P P In In P P Al Al P P In In P P Al Al P P In In P P Al Al P P In In P P Al Al P P In In P P Al Al P P In In P P Al Al P P In In P P Al Al P P In In P P Al Al P P In In P P Al Al P P In In P P Al Al P P In In P P Al Al P P In In P P Al Al P P In S Ba Hf S S Ba S S Ba Hf S S Ba S S Ba Hf S S Ba S S Ba Hf S S Ba S S Ba Hf S S Ba S S Ba Hf S S Ba S S Ba Hf S S Ba S S Ba Hf S S Ba S S Ba Hf S S Ba S S Ba Hf S S Ba S S Ba Hf S S Ba S S Ba Hf S S Ba S S Ba Hf S S Ba S S Ba Hf S S Ba S S Ba Hf S S Ba S", "substrate_atoms": 128, "positions_from_the_learned_potential_A": [[-0.0, 0.01, 6.99], [-0.0, 5.65, 7.3], [-0.0, 2.36, 7.3], [2.0, 2.0, 8.66], [2.0, 6.0, 8.65], [2.02, 4.0, 9.98], [-2.02, 4.0, 9.97], [0.0, 0.0, 11.52], [0.0, 4.0, 11.52], [-0.0, 6.0, 13.07], [0.0, 2.0, 13.07], [2.0, 2.0, 14.36], [2.0, 6.0, 14.36], [2.0, 4.0, 15.66], [-2.0, 4.0, 15.66], [0.0, 0.0, 17.21], [0.0, 4.0, 17.21], [-0.0, 6.0, 18.76], [0.0, 2.0, 18.76], [2.0, 2.0, 20.05], [2.0, 6.0, 20.05], [2.0, 4.0, 21.35], [-2.0, 4.0, 21.35], [8.0, 8.0, 22.93], [0.0, 3.92, 22.88], [0.02, 5.93, 24.35], [-0.0, 1.99, 24.5], [-5.94, 10.0, 25.75], [1.93, 6.0, 25.73], [2.39, 4.02, 27.05], [-2.13, 3.98, 27.17], [0.18, 3.42, 27.87], [-4.0, 4.01, 6.99], [-4.0, 9.65, 7.3], [-4.0, 6.36, 7.3], [-2.0, 6.0, 8.66], [-2.0, 10.0, 8.65], [-1.98, 8.0, 9.98], [-6.02, 8.0, 9.97], [-4.0, 4.0, 11.52], [-4.0, 8.0, 11.52], [-4.0, 10.0, 13.07], [-4.0, 6.0, 13.07], [-2.0, 6.0, 14.36], [-2.0, 10.0, 14.36], [-2.0, 8.0, 15.66], [-6.0, 8.0, 15.66], [-4.0, 4.0, 17.21], [-4.0, 8.0, 17.21], [-4.0, 10.0, 18.76], [-4.0, 6.0, 18.76], [-2.0, 6.0, 20.05], [-2.0, 10.0, 20.05], [-2.0, 8.0, 21.35], [-6.0, 8.0, 21.35], [4.0, 12.0, 22.92], [-4.0, 7.95, 22.9], [-3.96, 9.95, 24.42], [-3.98, 5.98, 24.49], [-1.9, 5.91, 25.72], [-1.93, 10.0, 25.71], [-1.52, 7.93, 26.92], [-6.19, 8.01, 27.16], [-3.79, 8.17, 27.64], [4.0, 4.01, 6.99], [4.0, 9.65, 7.3], [4.0, 6.36, 7.3], [6.0, 6.0, 8.66], [6.0, 10.0, 8.65], [6.02, 8.0, 9.98], [1.98, 8.0, 9.97], [4.0, 4.0, 11.52], [4.0, 8.0, 11.52], [4.0, 10.0, 13.07], [4.0, 6.0, 13.07], [-2.0, 14.0, 14.36], [6.0, 10.0, 14.36], [6.0, 8.0, 15.66], [2.0, 8.0, 15.66], [4.0, 4.0, 17.21], [4.0, 8.0, 17.21], [4.0, 10.0, 18.76], [4.0, 6.0, 18.76], [-2.0, 14.0, 20.05], [6.0, 10.0, 20.05], [6.0, 8.0, 21.35], [2.0, 8.0, 21.35], [4.0, 4.0, 22.93], [3.99, 8.04, 22.9], [3.97, 10.01, 24.49], [3.96, 6.05, 24.43], [5.94, 6.0, 25.75], [5.96, 9.99, 25.82], [6.18, 7.98, 27.18], [1.52, 8.07, 26.93], [3.79, 7.79, 27.66], [-0.0, 8.01, 6.99], [-0.0, 13.65, 7.3], [-0.0, 10.36, 7.3], [2.0, 10.0, 8.66], [2.0, 14.0, 8.65], [2.02, 12.0, 9.98], [-2.02, 12.0, 9.97], [0.0, 8.0, 11.52], [-0.0, 12.0, 11.52], [0.0, 14.0, 13.07], [0.0, 10.0, 13.07], [2.0, 10.0, 14.36], [2.0, 14.0, 14.36], [2.0, 12.0, 15.66], [-2.0, 12.0, 15.66], [0.0, 8.0, 17.21], [-0.0, 12.0, 17.21], [0.0, 14.0, 18.76], [0.0, 10.0, 18.76], [2.0, 10.0, 20.05], [2.0, 14.0, 20.05], [2.0, 12.0, 21.35], [-2.0, 12.0, 21.35], [0.0, 8.0, 22.91], [-0.0, 12.08, 22.88], [-0.01, 14.01, 24.49], [-0.0, 10.08, 24.36], [1.91, 10.09, 25.74], [-5.97, 6.0, 25.81], [2.13, 12.03, 27.2], [-2.39, 11.96, 27.03], [-0.19, 12.53, 27.89], [3.97, 11.91, 50.61], [-5.62, 7.12, 50.15], [3.97, 11.92, 48.12], [-3.22, 6.32, 48.08], [1.57, 12.72, 48.08], [-5.63, 7.12, 45.9], [3.97, 11.92, 45.55], [-5.63, 7.12, 42.84], [3.97, 11.92, 42.49], [-5.63, 7.12, 40.31], [1.57, 12.72, 40.31], [-3.23, 6.32, 40.31], [0.77, 2.32, 38.13], [-5.63, 7.12, 37.78], [3.97, 11.92, 35.07], [-5.63, 7.12, 34.72], [0.76, 2.39, 32.61], [-0.03, 15.93, 32.64], [-4.87, 9.58, 32.64], [-5.89, 7.18, 30.47], [0.65, 2.17, 30.01], [0.77, 2.31, 50.61], [-0.82, 5.52, 50.15], [0.77, 2.32, 48.12], [1.58, 4.72, 48.08], [-1.63, 3.12, 48.08], [-0.83, 5.52, 45.9], [0.77, 2.32, 45.55], [-0.83, 5.52, 42.84], [0.77, 2.32, 42.49], [-0.83, 5.52, 40.31], [-1.63, 3.12, 40.31], [1.57, 4.72, 40.31], [-2.43, 8.72, 38.13], [-0.83, 5.52, 37.78], [0.77, 2.32, 35.07], [-0.83, 5.52, 34.72], [-2.49, 8.76, 32.58], [-3.29, 6.34, 32.58], [-0.04, 7.9, 32.25], [-1.49, 5.81, 30.1], [-2.99, 8.69, 30.04], [2.37, 7.11, 50.61], [0.78, 10.32, 50.15], [2.37, 7.12, 48.12], [3.18, 9.52, 48.08], [-0.03, 7.92, 48.08], [0.77, 10.32, 45.9], [2.37, 7.12, 45.55], [0.77, 10.32, 42.84], [2.37, 7.12, 42.49], [0.77, 10.32, 40.31], [-0.03, 7.92, 40.31], [3.17, 9.52, 40.31], [-0.83, 13.52, 38.13], [0.77, 10.32, 37.78], [2.37, 7.12, 35.07], [0.77, 10.32, 34.72], [-0.82, 13.48, 32.6], [-1.62, 11.1, 32.38], [1.55, 12.68, 32.51], [1.41, 9.98, 30.08], [-0.76, 13.75, 30.01], [-0.83, 13.51, 50.61], [5.58, 8.72, 50.15], [-0.83, 13.52, 48.12], [-0.02, 15.92, 48.08], [4.77, 6.32, 48.08], [5.57, 8.72, 45.9], [-0.83, 13.52, 45.55], [5.57, 8.72, 42.84], [-0.83, 13.52, 42.49], [5.57, 8.72, 40.31], [4.77, 6.32, 40.31], [-0.03, 15.92, 40.31], [3.97, 11.92, 38.13], [5.57, 8.72, 37.78], [-0.83, 13.52, 35.07], [5.57, 8.72, 34.72], [3.96, 11.91, 32.57], [3.17, 9.49, 32.65], [-1.6, 3.19, 32.63], [5.77, 8.8, 30.51], [4.06, 11.71, 30.14], [-2.43, 8.71, 50.61], [-4.02, 11.92, 50.15], [-2.43, 8.72, 48.12], [-1.62, 11.12, 48.08], [-4.83, 9.52, 48.08], [-4.03, 11.92, 45.9], [-2.43, 8.72, 45.55], [-4.03, 11.92, 42.84], [-2.43, 8.72, 42.49], [-4.03, 11.92, 40.31], [-4.83, 9.52, 40.31], [-1.63, 11.12, 40.31], [2.37, 7.12, 38.13], [-4.03, 11.92, 37.78], [-2.43, 8.72, 35.07], [-4.03, 11.92, 34.72], [2.42, 7.09, 32.58], [1.59, 4.75, 32.38], [4.81, 6.27, 32.65], [-3.99, 11.98, 30.15], [2.94, 7.16, 30.03]], "relaxed_positions_A": [[-0.0, 0.01, 6.99], [-0.0, 5.65, 7.3], [-0.0, 2.36, 7.3], [2.0, 2.0, 8.66], [2.0, 6.0, 8.65], [2.02, 4.0, 9.98], [-2.02, 4.0, 9.97], [0.0, 0.0, 11.52], [0.0, 4.0, 11.52], [0.0, 6.0, 13.07], [0.0, 2.0, 13.07], [2.0, 2.0, 14.36], [2.0, 6.0, 14.36], [2.0, 4.0, 15.66], [-2.0, 4.0, 15.66], [0.0, 0.0, 17.21], [0.0, 4.0, 17.21], [0.0, 6.0, 18.76], [0.0, 2.0, 18.76], [2.0, 2.0, 20.05], [2.0, 6.0, 20.05], [2.0, 4.0, 21.35], [-2.0, 4.0, 21.35], [8.0, 8.0, 22.91], [0.0, 3.93, 22.87], [0.02, 5.94, 24.35], [-0.0, 1.98, 24.49], [-5.94, 9.99, 25.74], [1.93, 5.99, 25.72], [2.36, 4.01, 27.06], [-2.15, 3.99, 27.17], [0.15, 3.41, 27.87], [-4.0, 4.01, 6.99], [-4.0, 9.65, 7.3], [-4.0, 6.36, 7.3], [-2.0, 6.0, 8.66], [-2.0, 10.0, 8.65], [-1.98, 8.0, 9.98], [-6.02, 8.0, 9.97], [-4.0, 4.0, 11.52], [-4.0, 8.0, 11.52], [-4.0, 10.0, 13.07], [-4.0, 6.0, 13.07], [-2.0, 6.0, 14.36], [-2.0, 10.0, 14.36], [-2.0, 8.0, 15.66], [-6.0, 8.0, 15.66], [-4.0, 4.0, 17.21], [-4.0, 8.0, 17.21], [-4.0, 10.0, 18.76], [-4.0, 6.0, 18.76], [-2.0, 6.0, 20.05], [-2.0, 10.0, 20.05], [-2.0, 8.0, 21.35], [-6.0, 8.0, 21.35], [4.0, 12.0, 22.9], [-4.0, 7.96, 22.9], [-3.97, 9.96, 24.43], [-3.98, 5.98, 24.48], [-1.91, 5.92, 25.71], [-1.93, 10.0, 25.71], [-1.52, 7.93, 26.95], [-6.2, 8.0, 27.16], [-3.81, 8.15, 27.61], [4.0, 4.01, 6.99], [4.0, 9.65, 7.3], [4.0, 6.36, 7.3], [6.0, 6.0, 8.66], [6.0, 10.0, 8.65], [6.02, 8.0, 9.98], [1.98, 8.0, 9.97], [4.0, 4.0, 11.52], [4.0, 8.0, 11.52], [4.0, 10.0, 13.07], [4.0, 6.0, 13.07], [-2.0, 14.0, 14.36], [6.0, 10.0, 14.36], [6.0, 8.0, 15.66], [2.0, 8.0, 15.66], [4.0, 4.0, 17.21], [4.0, 8.0, 17.21], [4.0, 10.0, 18.76], [4.0, 6.0, 18.76], [-2.0, 14.0, 20.05], [6.0, 10.0, 20.05], [6.0, 8.0, 21.35], [2.0, 8.0, 21.35], [4.0, 4.0, 22.91], [3.99, 8.04, 22.9], [3.98, 10.02, 24.48], [3.96, 6.04, 24.44], [5.94, 6.0, 25.75], [5.96, 10.0, 25.8], [6.2, 7.99, 27.18], [1.53, 8.08, 26.96], [3.81, 7.82, 27.63], [-0.0, 8.01, 6.99], [-0.0, 13.65, 7.3], [-0.0, 10.36, 7.3], [2.0, 10.0, 8.66], [2.0, 14.0, 8.65], [2.02, 12.0, 9.98], [-2.02, 12.0, 9.97], [0.0, 8.0, 11.52], [0.0, 12.0, 11.52], [0.0, 14.0, 13.07], [0.0, 10.0, 13.07], [2.0, 10.0, 14.36], [2.0, 14.0, 14.36], [2.0, 12.0, 15.66], [-2.0, 12.0, 15.66], [0.0, 8.0, 17.21], [0.0, 12.0, 17.21], [0.0, 14.0, 18.76], [0.0, 10.0, 18.76], [2.0, 10.0, 20.05], [2.0, 14.0, 20.05], [2.0, 12.0, 21.35], [-2.0, 12.0, 21.35], [0.0, 8.01, 22.9], [-0.0, 12.07, 22.87], [-0.0, 14.02, 24.49], [-0.0, 10.07, 24.36], [1.92, 10.09, 25.73], [-5.98, 6.0, 25.8], [2.16, 12.03, 27.2], [-2.37, 11.97, 27.05], [-0.16, 12.54, 27.88], [3.97, 11.9, 50.63], [-5.62, 7.11, 50.17], [3.97, 11.91, 48.14], [-3.22, 6.31, 48.1], [1.57, 12.71, 48.1], [-5.63, 7.11, 45.92], [3.97, 11.91, 45.57], [-5.63, 7.11, 42.86], [3.97, 11.91, 42.51], [-5.63, 7.11, 40.33], [1.57, 12.71, 40.33], [-3.23, 6.31, 40.33], [0.77, 2.31, 38.15], [-5.63, 7.11, 37.8], [3.97, 11.91, 35.09], [-5.63, 7.11, 34.74], [0.76, 2.39, 32.62], [-0.03, 15.93, 32.66], [-4.87, 9.56, 32.67], [-5.9, 7.18, 30.45], [0.67, 2.17, 30.03], [0.77, 2.3, 50.63], [-0.82, 5.51, 50.17], [0.77, 2.31, 48.14], [1.58, 4.71, 48.1], [-1.63, 3.11, 48.1], [-0.83, 5.51, 45.92], [0.77, 2.31, 45.57], [-0.83, 5.51, 42.86], [0.77, 2.31, 42.51], [-0.83, 5.51, 40.33], [-1.63, 3.11, 40.33], [1.57, 4.71, 40.33], [-2.43, 8.71, 38.15], [-0.83, 5.51, 37.8], [0.77, 2.31, 35.09], [-0.83, 5.51, 34.74], [-2.48, 8.76, 32.58], [-3.28, 6.34, 32.59], [-0.04, 7.9, 32.27], [-1.47, 5.79, 30.09], [-2.99, 8.68, 30.06], [2.37, 7.1, 50.63], [0.78, 10.31, 50.17], [2.37, 7.11, 48.14], [3.18, 9.51, 48.1], [-0.03, 7.91, 48.1], [0.77, 10.31, 45.92], [2.37, 7.11, 45.57], [0.77, 10.31, 42.86], [2.37, 7.11, 42.51], [0.77, 10.31, 40.33], [-0.03, 7.91, 40.33], [3.17, 9.51, 40.33], [-0.83, 13.51, 38.15], [0.77, 10.31, 37.8], [2.37, 7.11, 35.09], [0.77, 10.31, 34.74], [-0.83, 13.47, 32.61], [-1.63, 11.1, 32.41], [1.55, 12.68, 32.54], [1.39, 9.99, 30.06], [-0.79, 13.75, 30.04], [-0.83, 13.5, 50.63], [5.58, 8.71, 50.17], [-0.83, 13.51, 48.14], [-0.02, 15.91, 48.1], [4.77, 6.31, 48.1], [5.57, 8.71, 45.92], [-0.83, 13.51, 45.57], [5.57, 8.71, 42.86], [-0.83, 13.51, 42.51], [5.57, 8.71, 40.33], [4.77, 6.31, 40.33], [-0.03, 15.91, 40.33], [3.97, 11.91, 38.15], [5.57, 8.71, 37.8], [-0.83, 13.51, 35.09], [5.57, 8.71, 34.74], [3.96, 11.92, 32.58], [3.16, 9.49, 32.66], [-1.6, 3.18, 32.64], [5.79, 8.78, 30.5], [4.06, 11.72, 30.15], [-2.43, 8.7, 50.63], [-4.02, 11.91, 50.17], [-2.43, 8.71, 48.14], [-1.62, 11.11, 48.1], [-4.83, 9.51, 48.1], [-4.03, 11.91, 45.92], [-2.43, 8.71, 45.57], [-4.03, 11.91, 42.86], [-2.43, 8.71, 42.51], [-4.03, 11.91, 40.33], [-4.83, 9.51, 40.33], [-1.63, 11.11, 40.33], [2.37, 7.11, 38.15], [-4.03, 11.91, 37.8], [-2.43, 8.71, 35.09], [-4.03, 11.91, 34.74], [2.42, 7.09, 32.58], [1.59, 4.74, 32.41], [4.81, 6.28, 32.67], [-3.99, 11.97, 30.09], [2.94, 7.16, 30.06]], "largest_force_eV_per_A": 0.063}, "notes_on_the_results": {"known_limit": "Our DFT code often warns that a k-mesh, which is shifted off Γ, lacks the crystal's symmetry. For 107 bulk crystals with that warning, the HSE06 gaps were within 0.1 eV of VASP's. Its effect on the slabs is untested. ", "warnings": ["AlInP₂'s bare levels, and so the dipole, are those of its partly filled plane, and may be far from a real surface's. So may the line-up, where the crystals hardly bond.", "In the slab of Ba₂HfS₄, the elements' potentials have shifted from the bulk's by amounts that differ by 0.33 eV, and their mean places its edges.", "In r²SCAN's narrower gaps the two crystals' bands overlap, so charge that passes between them may make the offsets too small."]}, "run_times": ["structure search with the learned potential PET-MAD and D3 (233 atoms): 356 s on 16 vCPUs (Intel Xeon).", "r²SCAN+rVV10 potentials and edges of a bulk crystal in our DFT code, 2 runs (4 to 7 atoms): 5 to 10 s each on 16 vCPUs (AMD EPYC).", "HSE06 band edges of a bulk crystal in our DFT code, 2 runs (4 to 7 atoms): 7 to 9 s each on 16 vCPUs (AMD EPYC).", "r²SCAN+rVV10 relaxation of a slab in our DFT code, 3 runs (105 to 233 atoms): 79 to 1,481 s each on 16 vCPUs (AMD EPYC, Intel Xeon).", "r²SCAN+rVV10 single point of a slab in our DFT code, 3 runs (105 to 233 atoms): 38 to 188 s each on 16 vCPUs (AMD EPYC)."]}